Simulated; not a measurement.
{"formula": "RbRaVS4", "space_group": "P2_1/m", "property": "orbital make-up of the electronic states", "method": {"name": "r²SCAN+rVV10, with Löwdin's projections of the states", "program": "our DFT code", "known_error": "In our tests on 61 crystals, our DFT code and VASP agreed within 0.05 eV on a centre and 1 point on a share nine times in ten, but another choice of orbitals often changes a share by 10 to 60% of itself, and typically moves a centre by 0.1 eV, or by 0.3 for an early metal's d and 0.7 for a metal's p."}, "notes": ["Our DFT code projects the states on free atoms' orbitals, made orthogonal by Löwdin's method, and our own script averages over energy, so counts and shares are approximate.", "A shell's centre is the mean energy of the middle 80% of its filled states, over all its element's atoms, and its marks are the means around their 10% and 90% points. Its count includes its share of the bonds, so a formally empty shell has one too.", "Energies are from the valence-band top, and states are counted down to −17 eV. A shell may have gaps between its marks, so its centre is a mean and needn't be a level. Weight in a distant band can pull a mark far out, and the centre too.", "The shares of the highest filled and the lowest empty state are means over any states that are degenerate with them. Those within 0.3 eV can differ, since a flatter band nearby can outweigh that state.", "The rest of the states lies in shells that aren't named, such as most elements' outer s, or in no orbital, as between the atoms. Most metals' empty p shells aren't projected on, so their neighbours' counts and shares take in part of that weight.", "The empty d shell of Ra is projected on for the shares, and not for the counts.", "The d shell of Ra is wide enough to take in part of the neighbours' states, so its weight in the filled states can be too high.", "These states are calculated without spin–orbit coupling, which would split Rb 4p.", "The remaining notes are on the crystal's structure and ground state.", "Nearly all the compounds of Ra from which the hull is built are copies of like elements' compounds, so a missing competing phase is likelier than usual.", "The gap in r²SCAN+rVV10 is typically 20 to 30% too narrow, by our tests."], "structure": {"cell": {"a": 6.777, "b": 6.811, "c": 9.354, "beta": 108.96}, "sites": [["Rb", "2e", 0.1686, 0.25, 0.4115], ["Ra", "2e", 0.2804, 0.25, 0.9687], ["V", "2e", 0.6739, 0.25, 0.7796], ["S", "2e", 0.829, 0.25, 0.0247], ["S", "2e", 0.8935, 0.25, 0.66], ["S", "4f", 0.5239, 0.0009, 0.2757]], "relaxed_in": "r²SCAN+rVV10", "starting_structure": "a guess, made by putting other elements into another crystal's structure, with its cell estimated from like compounds, by learned potentials and a fit to DFT's volumes"}, "values": {"filled_shells": {"Rb 4p": {"electrons_per_atom": 6.0, "centre_eV": -9.88, "lower_mark_eV": -10.1, "upper_mark_eV": -9.7}, "V 3d": {"electrons_per_atom": 3.7, "centre_eV": -2.24, "lower_mark_eV": null, "upper_mark_eV": -1.7}, "S 3p": {"electrons_per_atom": 4.8, "centre_eV": -1.71, "lower_mark_eV": -2.8, "upper_mark_eV": -0.4}}, "shares_within_0.3_eV_of_the_valence_band_top_percent": {"S 3p": 94, "Ra 6d": 2, "V 3d": 1, "the rest": 2}, "shares_within_0.3_eV_of_the_conduction_band_bottom_percent": {"V 3d": 67, "S 3p": 23, "Ra 6d": 4, "the rest": 6}, "shares_of_the_highest_filled_state_percent": {"S 3p": 96, "V 3d": 1, "Ra 6d": 1, "the rest": 1}, "shares_of_the_lowest_empty_state_percent": {"V 3d": 70, "S 3p": 19, "Ra 6d": 5, "the rest": 6}}, "ground_state": {"method": "r²SCAN+rVV10", "program": "our DFT code", "energy_above_hull_meV_per_atom": 0, "magnetic_order": "none"}, "notes_on_the_results": {"notes": ["Part of V 3d lies far down, among the s bands, which pull its lower mark down to −5.4 eV, so that isn't given as a value.", "The highest energy at which Rb 4p holds most of the states is −9.61 eV, and the next band begins 6.40 eV above that."]}, "run_times": {"this_property": ["Our DFT code, r²SCAN+rVV10 single point with density of states, 2 runs (14 atoms, 48 k-points, 504-point k-mesh for the density of states): 24 to 27 s each on 16 vCPUs (AMD EPYC).", "Of these, the runs added for the analysis of the shells (methods run: r²SCAN+rVV10) used 7.2 vCPU-minutes.", "Of these, the runs added for the analysis of the band edges (methods run: r²SCAN+rVV10) used 6.4 vCPU-minutes.", "A calculation may also rest on runs that weren't added for it."]}}